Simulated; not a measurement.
{"material": "Fm-3m SnF₃(100) on F-43m AlSb(100)", "family": "junctions of semiconductors and insulators", "design": {"substrate": "AlSb", "film": "SnF3", "fit": 1}, "method": "One abrupt interface between two stoichiometric slabs in vacuum, at 0 K, with the film strained to the substrate. Indices are on the axes of each space group's standard setting. Each crystal was relaxed beforehand in r²SCAN+rVV10 in VASP. The learned potential PET-MAD ranked its faces and endings, and with D3 chose the arrangement, and but for magnetic metals and some other magnets set the film's thinning and inner displacements and each slab's far face, which DFT holds as they are. r²SCAN+rVV10 in our DFT code (PAW, 480 eV, dipole correction) relaxed up to 6 Å on each side of the interface, and the same atoms of each slab alone, for up to three pairs of endings. The values are those of the pair with the highest work of separation less the cost of its two cuts, which is the potential's less what the bare slabs gain in DFT. Band edges are those of the unstrained bulk crystals in HSE06, plus any spin–orbit shift from r²SCAN in VASP, lined up by the atoms' potentials in each slab's middle, and followed to the interface along any field there.", "check_against_measurements": {"summary": "The valence offsets were compared with published measurements on 103 pairs, whatever face was measured, and the conduction offsets on 40, many of them derived from measured gaps. They were 0.91 and 0.93 eV off (root mean square). Half of the valence offsets were within 0.38 eV, but 19 missed by over 1 eV, and the worst by 3.9 eV. Sorted afterwards, those with a face that is said to be made neutral by a partly filled plane, or with a warning of a field, did no better than predicting no change, and those with a gap of over 6 eV were about 1.2 eV off. The work and the dipole are unchecked. About a fifth of the library was added after this comparison: most of its magnets, ordered alloys and semimetals, every crystal of over 24 atoms, and those with Pr, Nd or a noble gas.", "properties": {"valence offset": {"bar": "missed, with a mean error in a change of 0.92 eV, against a bar of 0.35 and 1.76 for predicting no change", "least_change_taken_as_resolved": "0.95 eV"}, "conduction offset": {"bar": "missed, with a mean error in a change of 0.70 eV, against a bar of 0.35 and 1.42 for predicting no change", "least_change_taken_as_resolved": "0.95 eV"}}}, "known_limit": "Our DFT code often warns that a k-mesh, which is shifted off Γ, lacks the crystal's symmetry. For 107 bulk crystals with that warning, the HSE06 gaps were within 0.1 eV of VASP's. Its effect on the slabs is untested.", "warnings": ["Nothing tests how far the two crystals would react in time, or whether this interface could be grown. Other faces, endings or oxygen contents can give very different values."], "caution": "Some of these results are doubtful; see the notes after them.", "substrate": {"formula": "AlSb", "space_group": "F-43m", "lattice_lengths_A": [6.165, 6.165, 6.165], "face": "(100)", "cells_in_the_ending": 2, "outer_planes_before_relaxing": "Al, Sb₂ at 1.5 Å", "on_the_relaxed_bare_face": "each element's outermost atom lies at a depth of 0.0 Å for Sb and 0.4 Å for Al", "hse06_gap_eV": 1.55, "r2scan_rvv10_gap_without_spin_orbit_coupling_eV": 1.45, "spin_orbit_coupling_included": true, "bare_ionisation_energy_eV": 5.19, "bare_electron_affinity_eV": 3.64}, "film": {"formula": "SnF3", "space_group": "Fm-3m", "lattice_lengths_A": [8.683, 8.683, 8.683], "face": "(100)", "cells_in_the_ending": 1, "outer_planes_before_relaxing": "F, Sn₂F₄ at 2.0 Å", "on_the_relaxed_bare_face": "each element's outermost atom lies at a depth of 0.0 Å for F and 1.7 Å for Sn", "note": "The lattice lengths are the unstrained crystal's, and the bare levels the strained film's.", "hse06_gap_eV": 3.97, "r2scan_rvv10_gap_without_spin_orbit_coupling_eV": 3.2, "spin_orbit_coupling_included": true, "bare_ionisation_energy_eV": 8.11, "bare_electron_affinity_eV": 4.14}, "fit": "1 cell of SnF₃(100) on 2 of AlSb(100), with [01-1] along [001], in 38.0 Å² and 72 atoms; the film is strained by +0.4% and +0.4% in the plane and +0.1% along its normal", "values": {"valence_offset_eV": -2.85, "conduction_offset_eV": -0.43, "work_of_separation_J_per_m2": 1.15, "shortest_distance_across_A": 1.74, "interface_dipole_eV": 0.07, "alignment": "staggered (type II), with the lower conduction edge in SnF₃ and the higher valence edge in AlSb"}, "standard_errors": {}, "definitions": {"valence_offset_eV": "The film's valence edge less the substrate's.", "conduction_offset_eV": "The film's conduction edge less the substrate's.", "work_of_separation_J_per_m2": "The energy to part the interface into two relaxed slabs, with the film still strained.", "shortest_distance_across_A": "The shortest distance between an atom of the substrate and one of the film.", "interface_dipole_eV": "How far joining raises the film's levels against the substrate's, from where a common vacuum level puts them."}, "search": ["the learned potential PET-MAD, with D3's dispersion, relaxed 32 placings of 2 pairs of endings, and has a work of separation of 1.07 J/m² for this one", "AlSb(100) is made neutral by a partly filled outer plane, and ends, before relaxing and in 2 cells of its face, in Al, Sb₂ at 1.5 Å", "SnF₃ ends, before relaxing and in one cell of its face, in F, Sn₂F₄ at 2.0 Å"], "other_endings": ["in the same DFT with AlSb ending in Sb, Al₂ at 1.5 Å, which ranks 0.25 J/m² behind: valence offset −1.07 eV, conduction offset +1.34 eV, dipole +1.38 eV and work of separation 1.21 J/m², with a bare ionisation energy of 5.66 eV for AlSb and F–Al nearest across (its joined cell's furthest atom, of F, moved 3.92 Å; less sure, for states deep in a bare slab's gap, a rearranged joined cell and the start of a reaction or of mixing)"], "bonding": "shortest distance across 1.74 Å (F–Al, the film's atom first); contacts within 1.17 times their covalent radii and 0.7 Å of both atoms' shortest: F–Al 5.3 per nm² at 1.74–1.76 Å, Sn–Sb 5.3 per nm² at 2.92–2.94 Å", "structure": {"cell_A": [[4.359, 4.359, 0.0], [-4.359, 4.359, 0.0], [0.0, 0.0, 57.6]], "symbols": "Al Sb Sb Al Al Sb Sb Al Al Sb Sb Al Al Sb Sb Al Al Sb Sb Al Al Sb Sb Al Al Sb Sb Al Al Sb Sb Al F Sn Sn F F F F F F Sn Sn F F F F F F Sn Sn F F F F F F Sn Sn F F F F F F Sn Sn F F F F F", "substrate_atoms": 32, "positions_from_the_learned_potential_A": [[0.01, 0.04, 7.75], [1.92, 4.37, 7.01], [-1.9, 4.37, 7.02], [-2.16, 6.55, 8.6], [-2.18, 2.19, 8.6], [0.01, 2.14, 10.19], [0.01, 6.58, 10.19], [-0.0, 0.0, 11.73], [-0.0, 4.36, 11.73], [2.18, 4.36, 13.27], [-2.18, 4.36, 13.27], [-2.18, 6.54, 14.81], [-2.18, 2.18, 14.81], [0.0, 2.18, 16.35], [0.0, 6.54, 16.35], [0.0, 0.0, 17.89], [-0.0, 4.36, 17.89], [2.18, 4.36, 19.43], [-2.18, 4.36, 19.43], [-2.18, 6.54, 20.97], [-2.18, 2.18, 20.97], [0.0, 2.18, 22.52], [0.0, 6.54, 22.52], [0.0, 0.0, 24.06], [-0.0, 4.36, 24.06], [2.18, 4.36, 25.58], [-2.17, 4.33, 25.6], [2.07, 2.18, 27.11], [2.1, 6.51, 27.16], [-0.06, 2.12, 28.69], [-0.12, 6.62, 28.63], [0.36, 4.41, 29.94], [-0.93, 2.79, 50.59], [-0.51, 3.09, 48.75], [-0.44, 7.48, 48.89], [-0.53, 5.1, 48.88], [-0.47, 1.11, 48.34], [-2.48, 3.11, 48.26], [1.49, 3.08, 48.96], [-0.14, 3.4, 46.82], [-0.75, 7.24, 46.74], [-0.77, 7.22, 44.71], [-0.77, 2.86, 44.72], [3.37, 4.84, 44.72], [-0.56, 5.25, 44.72], [1.62, 2.65, 44.71], [1.2, 7.44, 44.72], [-0.76, 7.22, 42.73], [-0.77, 2.86, 42.35], [-0.77, 2.86, 40.37], [-0.77, 7.22, 40.37], [-0.99, 4.84, 40.37], [-0.56, 0.89, 40.37], [1.62, 7.01, 40.36], [1.2, 3.08, 40.37], [-0.76, 2.87, 38.38], [-0.77, 7.22, 38.0], [-0.77, 7.22, 36.02], [-0.77, 2.86, 36.02], [3.37, 4.84, 36.02], [-0.56, 5.25, 36.02], [1.62, 2.65, 36.01], [1.2, 7.44, 36.03], [-1.02, 7.35, 34.02], [0.6, 3.45, 33.89], [2.01, 3.92, 32.61], [-3.31, 4.33, 30.36], [2.09, 5.74, 33.2], [1.92, 2.21, 31.73], [-0.01, 4.35, 31.62], [3.96, 4.2, 31.94], [2.03, 4.55, 30.42]], "relaxed_positions_A": [[0.01, 0.04, 7.75], [1.92, 4.37, 7.01], [-1.9, 4.37, 7.02], [-2.16, 6.55, 8.6], [-2.18, 2.19, 8.6], [0.01, 2.14, 10.19], [0.01, 6.58, 10.19], [0.0, 0.0, 11.73], [0.0, 4.36, 11.73], [2.18, 4.36, 13.27], [-2.18, 4.36, 13.27], [-2.18, 6.54, 14.81], [-2.18, 2.18, 14.81], [0.0, 2.18, 16.35], [0.0, 6.54, 16.35], [0.0, 0.0, 17.89], [0.0, 4.36, 17.89], [2.18, 4.36, 19.43], [-2.18, 4.36, 19.43], [-2.18, 6.54, 20.97], [-2.18, 2.18, 20.97], [0.0, 2.18, 22.52], [0.0, 6.54, 22.52], [0.0, 0.0, 24.06], [0.0, 4.36, 24.06], [2.17, 4.37, 25.58], [-2.18, 4.35, 25.61], [2.08, 2.2, 27.11], [2.1, 6.52, 27.15], [-0.07, 2.14, 28.71], [-0.11, 6.65, 28.66], [0.34, 4.43, 29.97], [-0.77, 2.75, 50.51], [-0.35, 3.05, 48.67], [-0.28, 7.45, 48.81], [-0.37, 5.06, 48.8], [-0.31, 1.08, 48.26], [-2.32, 3.07, 48.18], [1.64, 3.05, 48.88], [0.02, 3.36, 46.74], [-0.59, 7.2, 46.66], [-0.61, 7.19, 44.63], [-0.61, 2.83, 44.63], [3.53, 4.8, 44.64], [-0.4, 5.21, 44.64], [1.77, 2.62, 44.63], [1.36, 7.4, 44.64], [-0.6, 7.19, 42.65], [-0.62, 2.83, 42.27], [-0.61, 2.83, 40.29], [-0.61, 7.19, 40.29], [-0.83, 4.8, 40.29], [-0.4, 0.85, 40.29], [1.77, 6.97, 40.28], [1.36, 3.04, 40.29], [-0.6, 2.83, 38.3], [-0.62, 7.19, 37.92], [-0.61, 7.19, 35.94], [-0.61, 2.83, 35.94], [3.53, 4.8, 35.94], [-0.4, 5.21, 35.94], [1.77, 2.62, 35.93], [1.36, 7.4, 35.95], [-0.93, 7.33, 33.96], [0.67, 3.36, 33.87], [2.06, 3.91, 32.58], [-3.28, 4.37, 30.35], [2.11, 5.69, 33.28], [1.99, 2.2, 31.71], [0.03, 4.34, 31.67], [3.98, 4.28, 31.93], [2.03, 4.56, 30.44]], "largest_force_eV_per_A": 0.053}, "notes_on_the_results": {"warnings": ["Alone, the slab of AlSb has states deep in its gap, as a face that isn't fully reconstructed does. Its bare levels, the dipole and the work may therefore be far from a real surface's, and so may the line-up where the crystals hardly bond.", "The joined cell has rearranged, moving an atom of F in SnF₃ by 3.5 Å, and another search could end elsewhere.", "The crystals have begun to react or mix, and the values include that. These atoms have lost at least half of their shortest bonds to their own crystal, and are bonded to the other: 1 Sn of SnF₃ (from F to Sb).", "Alone, the slab of AlSb has rearranged, moving an atom of Al by 1.8 Å. Its bare levels are that slab's, and the work is measured against it.", "In the joined cell, through much of the slab of SnF₃, some distances between neighbours have changed by about 1.1 Å beyond any strain, so it may no longer have the structure that is named."]}, "run_times": ["structure search with the learned potential PET-MAD and D3 (72 atoms): 336 s on 16 vCPUs (AMD EPYC).", "r²SCAN+rVV10 potentials and edges of a bulk crystal in our DFT code, 2 runs (2 to 8 atoms): 5 to 8 s each on 16 vCPUs (AMD EPYC).", "HSE06 band edges of a bulk crystal in our DFT code, 2 runs (2 to 8 atoms): 7 to 15 s each on 16 vCPUs (AMD EPYC).", "r²SCAN+rVV10 relaxation of a slab in our DFT code, 5 runs (32 to 72 atoms): 41 to 889 s each on 16 vCPUs (AMD EPYC).", "r²SCAN+rVV10 single point of a slab in our DFT code, 5 runs (32 to 72 atoms): 19 to 83 s each on 16 vCPUs (AMD EPYC)."]}